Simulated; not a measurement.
{"series": "Fe in conducting borides, oxides and phosphides, on a non-metal's site", "what_changes": "the host", "about": "These values are gathered from the members' own records, and the series may have further members that aren't given here. A pair of members is compared in the methods that have both. The methods disagree on it if two put it in opposite orders, each by more than any stated margin, and it's otherwise too close to tell if one is within that margin. Signs are counted likewise. A percentage is null where the mean size is within the margin. Agreement between methods doesn't show that they're right.", "quantities": [{"quantity": "the solution energy from the guest's element, with the replaced atom going to its own pure element, in eV", "methods_and_checks": [{"for": ["TiB₂ (B site)", "ZrB₂ (B site)", "NbB₂ (B site)", "MoP (P site)", "HfB₂ (B site)", "TaB₂ (B site)", "IrO₂ (O site)"], "about": "Calculated in the DFT code at 0 K, at r²SCAN's structures, which began from a learned potential's search. The other methods are single points. These solution energies haven't been checked against measurements."}, {"for": ["RuO₂ (O site)"], "about": "The other methods are single points. These solution energies haven't been checked against measurements."}], "members": [{"member": "TiB₂ (B site)", "note": "Its own record lists a doubt.", "r²SCAN": 5.29, "PBEsol": 4.87, "RPBE": 4.78, "optB86b-vdW": 4.77}, {"member": "ZrB₂ (B site)", "note": "Its own record lists a doubt.", "r²SCAN": 4.28, "PBEsol": 4.02, "RPBE": 3.95, "optB86b-vdW": 3.95}, {"member": "NbB₂ (B site)", "note": "Its own record lists a doubt.", "r²SCAN": 1.23, "PBEsol": 0.81, "RPBE": 0.92, "optB86b-vdW": 0.79}, {"member": "MoP (P site)", "r²SCAN": 3.16, "PBEsol": 3.37, "RPBE": 2.92, "optB86b-vdW": 3.16}, {"member": "RuO₂ (O site)"}, {"member": "HfB₂ (B site)", "note": "Its own record lists a doubt.", "r²SCAN": 4.34, "PBEsol": 4.01, "RPBE": 3.88, "optB86b-vdW": 3.93}, {"member": "TaB₂ (B site)", "note": "Its own record lists a doubt.", "r²SCAN": 0.53, "PBEsol": 0.14, "RPBE": 0.18, "optB86b-vdW": 0.11}, {"member": "IrO₂ (O site)", "r²SCAN": 4.25, "PBEsol": 4.71, "RPBE": 3.87, "optB86b-vdW": 4.58}]}]}